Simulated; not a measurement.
{"material": "R-3m TlBiS₂(01-12) on I4mm Pb₂ZrTiO₆(110) [perovskite (100)]", "family": "junctions of semiconductors and insulators", "design": {"substrate": "Pb2ZrTiO6", "film": "TlBiS2", "fit": 1}, "method": "One abrupt interface between two stoichiometric slabs in vacuum, at 0 K, with the film strained to the substrate. Indices are on the axes of each space group's standard setting. Each crystal was relaxed beforehand in r²SCAN+rVV10 in VASP. The learned potential PET-MAD ranked its faces and endings, and with D3 chose the arrangement, and but for magnetic metals and some other magnets set the film's thinning and inner displacements and each slab's far face, which DFT holds as they are. r²SCAN+rVV10 in our DFT code (PAW, 480 eV, dipole correction) relaxed up to 6 Å on each side of the interface, and the same atoms of each slab alone, for up to three pairs of endings. The values are those of the pair with the highest work of separation less the cost of its two cuts, which is the potential's less what the bare slabs gain in DFT. Band edges are those of the unstrained bulk crystals in HSE06, plus any spin–orbit shift, lined up by the atoms' potentials in each slab's middle, and followed to the interface along any field there. The spin–orbit shifts of Pb₂ZrTiO₆ and TlBiS₂ are HSE06's own, on that build. They're how far the whole zone's edges move, against the mean potential, when the coupling is turned on.", "check_against_measurements": {"summary": "The valence offsets were compared with published measurements on 103 pairs, whatever face was measured, and the conduction offsets on 40, many of them derived from measured gaps. They were 0.91 and 0.93 eV off (root mean square). Half of the valence offsets were within 0.38 eV, but 19 missed by over 1 eV, and the worst by 3.9 eV. Sorted afterwards, those with a face that is said to be made neutral by a partly filled plane, or with a warning of a field, did no better than predicting no change, and those with a gap of over 6 eV were about 1.2 eV off. The work and the dipole are unchecked. About a fifth of the library was added after this comparison: most of its magnets, ordered alloys and semimetals, every crystal of over 24 atoms, and those with Pr, Nd or a noble gas.", "properties": {"valence offset": {"bar": "missed, with a mean error in a change of 0.92 eV, against a bar of 0.35 and 1.76 for predicting no change", "least_change_taken_as_resolved": "0.95 eV"}, "conduction offset": {"bar": "missed, with a mean error in a change of 0.70 eV, against a bar of 0.35 and 1.42 for predicting no change", "least_change_taken_as_resolved": "0.95 eV"}}}, "known_limit": "Our DFT code often warns that a k-mesh, which is shifted off Γ, lacks the crystal's symmetry. For 107 bulk crystals with that warning, the HSE06 gaps were within 0.1 eV of VASP's. Its effect on the slabs is untested.", "warnings": ["Pb₂ZrTiO₆ is a small ordered cell, which stands for a crystal whose mixed atoms are usually disordered. Its gap and band edges may differ from a random one's by a few tenths of an eV.", "Nothing tests how far the two crystals would react in time, or whether this interface could be grown. Other faces, endings or oxygen contents can give very different values."], "caution": "Some of these results are doubtful; see the notes after them.", "substrate": {"formula": "Pb2ZrTiO6", "space_group": "I4mm", "lattice_lengths_A": [5.683, 5.683, 8.287], "face": "(110)", "cells_in_the_ending": 1, "outer_planes_before_relaxing": "ZrTiO₄, Pb₂O₂ at 2.0 Å", "on_the_relaxed_bare_face": "each element's outermost atom lies at a depth of 0.0 Å for O, 0.3 Å for Zr, 0.3 Å for Ti and 1.6 Å for Pb", "hse06_gap_eV": 3.11, "r2scan_rvv10_gap_without_spin_orbit_coupling_eV": 2.58, "spin_orbit_coupling_included": true, "bare_ionisation_energy_eV": 6.21, "bare_electron_affinity_eV": 3.09}, "film": {"formula": "TlBiS2", "space_group": "R-3m", "lattice_lengths_A": [4.101, 4.101, 22.053], "face": "(01-12)", "cells_in_the_ending": 1, "outer_planes_before_relaxing": "S, TlBi at 1.6 Å (the cut goes through a plane of S₂, and leaves it partly filled, with S)", "on_the_relaxed_bare_face": "each element's outermost atom lies at a depth of 0.0 Å for S, 1.3 Å for Tl and 1.4 Å for Bi", "note": "The lattice lengths are the unstrained crystal's, and the bare levels the strained film's.", "hse06_gap_eV": 0.23, "r2scan_rvv10_gap_without_spin_orbit_coupling_eV": 0.58, "spin_orbit_coupling_included": true, "bare_ionisation_energy_eV": 5.26, "bare_electron_affinity_eV": 5.03}, "fit": "2 cells of TlBiS₂(01-12) on 2 of Pb₂ZrTiO₆(110), with [01-1-1] along [1-10], in 66.6 Å² and 156 atoms; the film is strained by +4.1% and +1.1% in the plane and −2.5% along its normal", "values": {"valence_offset_eV": 1.39, "conduction_offset_eV": -1.49, "work_of_separation_J_per_m2": 1.07, "shortest_distance_across_A": 2.55, "interface_dipole_eV": 0.44, "alignment": "straddling (type I), with the lower conduction edge in TlBiS₂ and the higher valence edge in TlBiS₂"}, "standard_errors": {}, "definitions": {"valence_offset_eV": "The film's valence edge less the substrate's.", "conduction_offset_eV": "The film's conduction edge less the substrate's.", "work_of_separation_J_per_m2": "The energy to part the interface into two relaxed slabs, with the film still strained.", "shortest_distance_across_A": "The shortest distance between an atom of the substrate and one of the film.", "interface_dipole_eV": "How far joining raises the film's levels against the substrate's, from where a common vacuum level puts them."}, "search": ["the learned potential PET-MAD, with D3's dispersion, relaxed 32 placings of 2 pairs of endings, and has a work of separation of 1.05 J/m² for this one", "Pb₂ZrTiO₆ ends, before relaxing and in one cell of its face, in ZrTiO₄, Pb₂O₂ at 2.0 Å", "TlBiS₂ ends, before relaxing and in one cell of its face, in S, TlBi at 1.6 Å (the cut goes through a plane of S₂, and leaves it partly filled, with S)", "Pb₂ZrTiO₆'s indices are on its ordered cell's axes, and its (110) is the (100) face of its parent perovskite"], "other_endings": ["in the same DFT with Pb₂ZrTiO₆ ending in Pb₂O₂, ZrTiO₄ at 2.1 Å, which ranks 0.71 J/m² behind: valence offset +1.22 eV, conduction offset −1.66 eV, dipole +0.88 eV and work of separation 0.40 J/m², with a bare ionisation energy of 5.60 eV for Pb₂ZrTiO₆ and Tl–O nearest across (its joined cell's furthest atom, of Tl, moved 2.46 Å; less sure, for a rearranged joined cell)"], "bonding": "shortest distance across 2.55 Å (S–Ti, the film's atom first); contacts within 1.17 times their covalent radii and 0.7 Å of both atoms' shortest: S–Ti 3.0 per nm² at 2.55–2.91 Å, S–Zr 3.0 per nm² at 2.63–2.76 Å", "structure": {"cell_A": [[5.595, 5.769, 0.0], [-5.949, 5.769, 0.0], [0.0, 0.0, 56.0]], "symbols": "O Pb Pb O Zr Ti O O O O O Pb Pb O Zr Ti O O O O O Pb Pb O Zr Ti O O O O O Pb Pb O Zr Ti O O O O O Pb Pb O Zr Ti O O O O O Pb Pb O Zr Ti O O O O O Pb Pb O Zr Ti O O O O O Pb Pb O Zr Ti O O O O O Pb Pb O Zr Ti O O O O O Pb Pb O Zr Ti O O O O S Tl Bi S S Tl Bi S S Tl Bi S S Tl Bi S S Tl Bi S S Tl Bi S S Tl Bi S S Tl Bi S S Tl Bi S S Tl Bi S S Tl Bi S S Tl Bi S S Tl Bi S S Tl Bi S", "substrate_atoms": 100, "positions_from_the_learned_potential_A": [[-1.15, 7.33, 6.98], [-1.85, 9.63, 7.08], [1.29, 1.42, 7.01], [1.71, 3.7, 7.11], [-1.45, 6.9, 8.98], [1.47, 4.09, 8.93], [-2.52, 8.63, 9.03], [-0.03, 5.16, 8.87], [2.82, 5.53, 8.9], [0.63, 2.26, 9.08], [1.75, 3.92, 10.94], [-4.52, 7.1, 11.09], [-1.76, 9.86, 11.04], [-1.23, 6.88, 11.06], [1.51, 4.14, 13.02], [-1.45, 7.01, 13.02], [0.11, 5.5, 13.02], [-2.77, 8.28, 13.02], [0.28, 2.45, 13.02], [3.16, 5.42, 13.02], [-1.26, 6.82, 14.97], [-1.7, 10.05, 15.03], [-4.5, 7.16, 15.03], [1.72, 3.93, 15.09], [-1.47, 7.02, 17.04], [1.52, 4.12, 17.04], [-2.87, 8.38, 17.04], [0.2, 5.4, 17.04], [3.07, 5.33, 17.04], [0.36, 2.53, 17.04], [1.72, 3.93, 18.99], [-4.5, 7.16, 19.05], [-1.7, 10.05, 19.05], [-1.26, 6.82, 19.11], [1.55, 4.14, 21.05], [-1.45, 7.05, 21.06], [0.05, 5.41, 21.1], [-2.77, 8.29, 21.02], [0.31, 2.43, 21.04], [3.13, 5.47, 21.03], [-1.34, 6.81, 23.0], [-1.67, 9.97, 23.32], [-4.54, 7.11, 22.95], [1.67, 3.88, 23.1], [-1.5, 6.98, 25.05], [1.47, 4.1, 24.99], [-2.79, 8.47, 25.04], [0.19, 5.42, 24.95], [3.0, 5.43, 24.92], [0.35, 2.57, 25.11], [-0.97, 1.56, 6.98], [-1.67, 3.86, 7.08], [1.12, 7.19, 7.01], [1.54, 9.47, 7.11], [4.32, 6.9, 8.98], [1.3, 9.86, 8.93], [-2.34, 2.86, 9.03], [-0.21, 10.93, 8.87], [-2.96, 5.53, 8.9], [0.45, 8.03, 9.08], [-4.03, 3.92, 10.94], [1.26, 7.1, 11.09], [-1.59, 4.09, 11.04], [-1.05, 1.11, 11.06], [1.33, 9.91, 13.02], [4.32, 7.01, 13.02], [-0.07, 11.27, 13.02], [3.0, 8.28, 13.02], [0.1, 8.22, 13.02], [-2.62, 5.42, 13.02], [4.51, 6.82, 14.97], [-1.53, 4.28, 15.03], [1.27, 7.16, 15.03], [1.54, 9.7, 15.09], [4.31, 7.02, 17.04], [1.34, 9.89, 17.04], [2.9, 8.38, 17.04], [0.03, 11.17, 17.04], [-2.7, 5.33, 17.04], [0.18, 8.3, 17.04], [1.54, 9.7, 18.99], [1.27, 7.16, 19.05], [-1.53, 4.28, 19.05], [4.51, 6.82, 19.11], [1.32, 9.87, 21.06], [4.29, 7.0, 21.06], [-5.64, 5.5, 21.07], [-2.55, 2.56, 21.05], [0.09, 8.2, 21.02], [-2.63, 5.42, 21.04], [-1.06, 1.14, 23.03], [-1.4, 4.33, 22.88], [1.36, 7.11, 23.34], [-4.07, 3.98, 23.14], [-1.26, 1.27, 25.08], [-4.23, 4.15, 24.98], [2.85, 8.34, 25.14], [-0.06, 11.1, 25.08], [-2.82, 5.39, 25.16], [0.15, 8.3, 25.01], [-2.12, 6.2, 49.02], [2.61, 5.12, 47.75], [-1.33, 4.03, 47.6], [-0.71, 1.71, 45.84], [0.08, 5.49, 45.94], [2.16, 7.64, 44.31], [0.75, 3.21, 44.2], [-1.43, 3.93, 42.6], [-0.55, 7.83, 42.48], [-1.17, 1.24, 40.89], [0.14, 5.57, 40.89], [0.84, 3.3, 39.3], [1.73, 7.2, 39.18], [-1.87, 3.5, 37.6], [2.42, 4.94, 37.6], [0.14, 5.55, 36.01], [1.03, 9.46, 35.89], [0.41, 2.87, 34.3], [1.72, 7.2, 34.3], [2.42, 4.93, 32.72], [-2.29, 3.06, 32.59], [0.98, 3.62, 30.34], [3.84, 6.42, 31.06], [1.27, 6.7, 29.98], [1.3, 9.72, 27.82], [-4.31, 6.97, 27.26], [1.46, 7.07, 27.36], [1.7, 4.19, 27.52], [0.85, 3.31, 49.02], [-0.37, 8.0, 47.75], [-4.3, 6.92, 47.6], [-3.68, 4.6, 45.84], [-2.89, 8.37, 45.94], [-0.81, 10.53, 44.31], [-2.22, 6.1, 44.2], [-4.41, 6.81, 42.6], [2.42, 4.95, 42.48], [-4.14, 4.13, 40.89], [-2.83, 8.45, 40.89], [-2.13, 6.18, 39.3], [-1.25, 10.09, 39.18], [-4.84, 6.38, 37.6], [-0.55, 7.82, 37.6], [-2.83, 8.44, 36.01], [4.0, 6.57, 35.89], [-2.56, 5.75, 34.3], [-1.25, 10.08, 34.3], [-0.55, 7.81, 32.72], [-5.27, 5.94, 32.59], [-2.09, 6.41, 30.49], [0.83, 9.27, 30.99], [-1.76, 9.59, 29.99], [4.3, 6.81, 27.79], [-1.38, 4.07, 27.25], [-1.53, 9.88, 27.36], [-1.25, 7.03, 27.66]], "relaxed_positions_A": [[-1.15, 7.33, 6.98], [-1.85, 9.63, 7.08], [1.29, 1.42, 7.01], [1.71, 3.7, 7.11], [-1.45, 6.9, 8.98], [1.47, 4.09, 8.93], [-2.52, 8.63, 9.03], [-0.03, 5.16, 8.87], [2.82, 5.53, 8.9], [0.63, 2.26, 9.08], [1.75, 3.92, 10.94], [-4.52, 7.1, 11.09], [-1.76, 9.86, 11.04], [-1.23, 6.88, 11.06], [1.51, 4.14, 13.02], [-1.45, 7.01, 13.02], [0.11, 5.5, 13.02], [-2.77, 8.28, 13.02], [0.28, 2.45, 13.02], [3.16, 5.42, 13.02], [-1.26, 6.82, 14.97], [-1.7, 10.05, 15.03], [-4.5, 7.16, 15.03], [1.72, 3.93, 15.09], [-1.47, 7.02, 17.04], [1.52, 4.12, 17.04], [-2.87, 8.38, 17.04], [0.2, 5.4, 17.04], [3.07, 5.33, 17.04], [0.36, 2.53, 17.04], [1.72, 3.93, 18.99], [-4.5, 7.16, 19.05], [-1.7, 10.05, 19.05], [-1.26, 6.82, 19.11], [1.55, 4.14, 21.05], [-1.45, 7.04, 21.05], [0.06, 5.42, 21.11], [-2.78, 8.28, 21.03], [0.3, 2.44, 21.04], [3.14, 5.47, 21.03], [-1.32, 6.82, 23.01], [-1.68, 9.98, 23.3], [-4.54, 7.11, 22.97], [1.68, 3.89, 23.11], [-1.5, 6.98, 25.05], [1.48, 4.1, 24.99], [-2.79, 8.47, 25.05], [0.2, 5.42, 24.96], [3.0, 5.43, 24.93], [0.35, 2.57, 25.11], [-0.97, 1.56, 6.98], [-1.67, 3.86, 7.08], [1.12, 7.19, 7.01], [1.54, 9.47, 7.11], [4.32, 6.9, 8.98], [1.3, 9.86, 8.93], [-2.34, 2.86, 9.03], [-0.21, 10.93, 8.87], [-2.96, 5.53, 8.9], [0.45, 8.03, 9.08], [-4.03, 3.92, 10.94], [1.26, 7.1, 11.09], [-1.59, 4.09, 11.04], [-1.05, 1.11, 11.06], [1.33, 9.91, 13.02], [4.32, 7.01, 13.02], [-0.07, 11.27, 13.02], [3.0, 8.28, 13.02], [0.1, 8.22, 13.02], [-2.62, 5.42, 13.02], [4.51, 6.82, 14.97], [-1.53, 4.28, 15.03], [1.27, 7.16, 15.03], [1.54, 9.7, 15.09], [4.31, 7.02, 17.04], [1.34, 9.89, 17.04], [2.9, 8.38, 17.04], [0.03, 11.17, 17.04], [-2.7, 5.33, 17.04], [0.18, 8.3, 17.04], [1.54, 9.7, 18.99], [1.27, 7.16, 19.05], [-1.53, 4.28, 19.05], [4.51, 6.82, 19.11], [1.32, 9.88, 21.05], [4.3, 7.0, 21.06], [-5.64, 5.51, 21.08], [-2.55, 2.56, 21.05], [0.1, 8.2, 21.02], [-2.63, 5.42, 21.04], [-1.06, 1.14, 23.04], [-1.42, 4.31, 22.9], [1.33, 7.09, 23.3], [-4.07, 3.98, 23.14], [-1.26, 1.27, 25.08], [-4.23, 4.13, 24.98], [2.86, 8.37, 25.16], [-0.05, 11.1, 25.09], [-2.81, 5.39, 25.16], [0.16, 8.31, 25.02], [-2.15, 6.17, 48.98], [2.58, 5.1, 47.71], [-1.35, 4.01, 47.56], [-0.74, 1.69, 45.8], [0.05, 5.46, 45.91], [2.13, 7.62, 44.27], [0.73, 3.19, 44.16], [-1.46, 3.9, 42.56], [-0.58, 7.81, 42.44], [-1.19, 1.22, 40.85], [0.12, 5.54, 40.85], [0.82, 3.27, 39.27], [1.7, 7.18, 39.14], [-1.89, 3.47, 37.56], [2.39, 4.92, 37.56], [0.12, 5.53, 35.97], [1.0, 9.43, 35.85], [0.38, 2.84, 34.26], [1.69, 7.17, 34.26], [2.39, 4.9, 32.68], [-2.32, 3.04, 32.56], [0.98, 3.62, 30.3], [3.81, 6.4, 31.04], [1.24, 6.68, 29.99], [1.3, 9.71, 27.88], [-4.31, 6.96, 27.24], [1.46, 7.06, 27.36], [1.72, 4.19, 27.53], [0.83, 3.29, 48.98], [-0.39, 7.98, 47.71], [-4.33, 6.89, 47.56], [-3.71, 4.57, 45.8], [-2.92, 8.35, 45.91], [-0.84, 10.5, 44.27], [-2.25, 6.07, 44.16], [-4.43, 6.79, 42.56], [2.4, 4.92, 42.44], [-4.17, 4.1, 40.85], [-2.86, 8.43, 40.85], [-2.16, 6.16, 39.27], [-1.28, 10.06, 39.14], [-4.87, 6.36, 37.56], [-0.58, 7.8, 37.56], [-2.86, 8.41, 35.97], [3.98, 6.55, 35.85], [-2.59, 5.73, 34.26], [-1.28, 10.06, 34.26], [-0.58, 7.79, 32.68], [-5.29, 5.92, 32.56], [-2.06, 6.47, 30.44], [0.81, 9.26, 30.96], [-1.78, 9.56, 29.99], [4.3, 6.8, 27.82], [-1.39, 4.07, 27.25], [-1.54, 9.87, 27.36], [-1.25, 7.03, 27.67]], "largest_force_eV_per_A": 0.054}, "notes_on_the_results": {"warnings": ["TlBiS₂'s bare levels, and so the dipole, are those of its partly filled plane, and may be far from a real surface's. So may the line-up, where the crystals hardly bond.", "Spin–orbit coupling may close or invert TlBiS₂'s gap, so its edges may be out by a few tenths of an eV.", "The joined cell has rearranged, moving an atom of S in TlBiS₂ by 3.6 Å, and another search could end elsewhere.", "The comparison with measurements had no search of the whole zone, and took every spin–orbit shift from r²SCAN, so it doesn't test how the edges of Pb₂ZrTiO₆ and TlBiS₂ are found here."]}, "run_times": ["structure search with the learned potential PET-MAD and D3 (156 atoms): 610 s on 16 vCPUs (AMD EPYC).", "r²SCAN+rVV10 potentials and edges of a bulk crystal in our DFT code, 2 runs (4 to 10 atoms): 7 s each on 16 vCPUs (AMD EPYC, Intel Xeon).", "HSE06 band edges of a bulk crystal in our DFT code, 2 runs (4 to 10 atoms): 9 to 39 s each on 16 vCPUs (Intel Xeon).", "r²SCAN+rVV10 relaxation of a slab in our DFT code, 5 runs (56 to 156 atoms): 47 to 321 s each on 16 vCPUs (AMD EPYC, Intel Xeon).", "r²SCAN+rVV10 single point of a slab in our DFT code, 4 runs (56 to 156 atoms): 76 to 320 s each on 16 vCPUs (AMD EPYC, Intel Xeon).", "r²SCAN+rVV10 single point of a slab in our DFT code (156 atoms): 375 s on 60 vCPUs (Intel Xeon).", "HSE06 band edges of Pb₂ZrTiO₆, at listed points and over the zone, in our DFT code (10 atoms): 21 s on 16 vCPUs (AMD EPYC).", "HSE06 band edges of Pb₂ZrTiO₆ over the zone, without and with spin–orbit coupling, each started from r²SCAN, in our DFT code (10 atoms): 351 s on 16 vCPUs (Intel Xeon).", "HSE06 band edges of TlBiS₂, at listed points and over the zone, in our DFT code (4 atoms): 13 s on 16 vCPUs (AMD EPYC).", "HSE06 band edges of TlBiS₂ over the zone, without and with spin–orbit coupling, each started from r²SCAN, in our DFT code (4 atoms): 46 s on 16 vCPUs (Intel Xeon)."]}